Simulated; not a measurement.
{"formula": "SrMnPoO6", "space_group": "P312", "property": "Bader charges", "method": {"name": "r²SCAN, with Bader's analysis of the density", "program": "our DFT code", "known_error": "In our tests on over 100 crystals, our DFT code's and VASP's mean charges of an element differed by 0.01 e in the median, and by about 0.3 e at most, in perchlorates, where our DFT code's match a calculation with all the electrons."}, "notes": ["A Bader charge is not an oxidation state: in a salt it's usually smaller, and in an alloy it also counts how the atoms share the space.", "Our own script averages the atoms' charges, and gives any maximum of the density on a bond between two like atoms of a non-metal or metalloid to those atoms.", "The values leave out spin–orbit coupling.", "The remaining notes are on the crystal's structure and ground state.", "Nearly all the compounds of Po from which the hull is built are copies of like elements' compounds, so a missing competing phase is likelier than usual.", "r²SCAN can choose the wrong magnetic order, or give one to a crystal that really has none."], "caution": "The crystal's structure or ground state is in some doubt; see the notes after the results.", "structure": {"cell": {"a": 5.222, "c": 5.413}, "sites": [["Sr", "1a", 0, 0, 0], ["Mn", "1d", "1/3", "2/3", 0.5], ["Po", "1f", "2/3", "1/3", 0.5], ["O", "6l", 0.0213, 0.3877, 0.7038]], "relaxed_in": "r²SCAN", "starting_structure": "a guess, made by putting other elements into another crystal's structure, with its cell estimated from like compounds, by learned potentials and a fit to DFT's volumes"}, "values": {"mean_charges_e": {"Sr": 1.71, "Mn": 2.0, "Po": 2.96, "O": -1.11}, "mean_basin_volumes_Å3": {"Sr": 17.8, "Mn": 6.7, "Po": 12.1, "O": 15.2}}, "ground_state": {"method": "r²SCAN", "program": "our DFT code", "energy_above_hull_meV_per_atom": 35, "magnetic_order": "antiferromagnetic"}, "notes_on_the_results": {"notes": ["The remaining notes are on the crystal's structure and ground state.", "A non-collinear magnetic order, of which none was calculated, is likely to be lower.", "Without a U, the gap in r²SCAN of a compound with moments on an open d shell can be several times too narrow."]}, "run_times": {"this_property": ["Our DFT code, r²SCAN single point with Bader charges (18 atoms, 192 k-points, spin-polarised): 76 s on 16 vCPUs (Intel Xeon)."]}}